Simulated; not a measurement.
{"formula": "MnSbO2At", "space_group": "P2_1/m", "property": "magnetic ground state among collinear orders", "method": {"name": "r²SCAN+rVV10", "program": "dft", "known_error": "On insulators without a U in our tests, it told rightly whether a magnet has a net moment or is an antiferromagnet in 124 of 135, missed measured ordered moments by 0.4 μB on average, and gave an order to 9 of 22 that really have none."}, "notes": ["The moments are spins alone, and a site's is that within a sphere whose radius is about 0.4 of its atom's shortest bond.", "A label such as O2 counts that element's sites, in the structure's order.", "The values with spin–orbit coupling rest on a further run, with no atom moved and the spins started along c. All the others leave it out.", "Nearly all the compounds of At from which the hull is built are copies of like elements' compounds, so a missing competing phase is likelier than usual.", "Spin–orbit coupling, left out unless a result names it, is strong in At. In our r²SCAN tests it raised four astatides' formation energies by 0.2 eV per At atom, lowered KAtF₄'s by as much, and narrowed the astatides' gaps by up to 0.9 eV.", "Without a U, the gap in r²SCAN+rVV10 of a compound with moments on an open d shell can be several times too narrow.", "With spin–orbit coupling a gap in r²SCAN+rVV10 is usually too narrow, so it needn't be nearer the real one than the gap without."], "caution": "Some of these results are doubtful; see the notes after them.", "structure": {"cell": {"a": 7.191, "b": 4.099, "c": 7.353, "beta": 92.3}, "sites": [["Mn", "2e", 0.132, 0.25, 0.0885], ["Sb", "2e", 0.6183, 0.25, 0.1595], ["O", "2e", 0.4021, 0.25, 0.9558], ["O", "2e", 0.8502, 0.25, 0.0096], ["At", "2e", 0.236, 0.25, 0.4513]], "relaxed_in": "r²SCAN+rVV10", "starting_structure": "a guess, made by putting other elements into another crystal's structure, with its cell estimated from like compounds, by learned potentials and a fit to DFT's volumes"}, "values": {"magnetic_order": "antiferromagnetic", "kind_of_order_is_decided_in_this_method": true, "net_moment_μB_per_formula_unit": 0.0, "site_moments_μB": {"Mn": [4.04, -4.04], "O2": [0.04, -0.04]}, "with_spin_orbit": {"sizes_of_spin_moments_μB": {"Mn": 4.03}}, "without_it_on_the_same_k_points": {"sizes_of_spin_moments_μB": {"Mn": 4.04}}, "list_of_orders": [{"order": "the ground state's order (spins opposed in half of the Mn–Mn pairs at 3.09 Å, all at 4.11 Å, all at 7.18 Å and none at 7.38 Å)", "energy_meV_per_magnetic_atom": -31}, {"order": "spins opposed in half of the Mn–Mn pairs at 3.09 Å, all at 4.11 Å, all at 7.18 Å and all at 7.38 Å", "energy_meV_per_magnetic_atom": -31}, {"order": "spins opposed in half of the Mn–Mn pairs at 3.09 Å, all at 4.11 Å, none at 7.18 Å and none at 7.38 Å", "energy_meV_per_magnetic_atom": -30}, {"order": "spins opposed in half of the Mn–Mn pairs at 3.09 Å, all at 4.11 Å, none at 7.18 Å and all at 7.38 Å", "energy_meV_per_magnetic_atom": -30}, {"order": "spins opposed in all of the Mn–Mn pairs at 3.09 Å, none at 4.11 Å, all at 7.18 Å and none at 7.38 Å", "energy_meV_per_magnetic_atom": -19.2}, {"order": "parallel spins", "energy_meV_per_magnetic_atom": 0}]}, "ground_state": {"method": "r²SCAN+rVV10", "program": "dft", "energy_above_hull_meV_per_atom": 97}, "notes_on_the_results": {"notes": ["By their coarse meshes of k-points, the list's energies can be several meV off.", "Spins are opposed in half of the Mn–Mn pairs at 3.05 Å and in all at 4.10 Å. The spins form alternating (112) layers, 2.5 Å apart. The pairs that O bridges at over 140° are Mn–O–Mn at 4.10 Å (140°), all opposed.", "This is the lowest state found from 12 collinear starts. The list's distances and energies, per Mn, are from rougher runs with fewer k-points, on the structure relaxed from parallel spins. With the two compared states relaxed and with the full k-points, this state lies 35 meV per Mn below parallel spins. The list leaves out further states, from −19.1 up.", "In its magnetic order, a distortion strains the crystal by up to 0.4% and shifts atoms by up to 0.03 Å, which is averaged out in the structure that is given.", "The ground state's band edges weren't searched for again with spin–orbit coupling, so its gap with that may be too wide."]}}